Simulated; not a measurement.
{"formula": "YScRh", "space_group": "Pnma", "property": "orbital make-up of the electronic states", "method": {"name": "r²SCAN, with Löwdin's projections of the states", "program": "our DFT code", "known_error": "In our tests on 61 crystals, our DFT code and VASP agreed within 0.05 eV on a centre and 1 point on a share nine times in ten, but another choice of orbitals often changes a share by 10 to 60% of itself, and typically moves a centre by 0.1 eV, or by 0.3 for an early metal's d and 0.7 for a metal's p."}, "notes": ["Our DFT code projects the states on free atoms' orbitals, made orthogonal by Löwdin's method, and our own script averages over energy, so counts and shares are approximate.", "A shell's centre is the mean energy of the middle 80% of its filled states, over all its element's atoms, and its marks are the means around their 10% and 90% points. Its count includes its share of the bonds, so a formally empty shell has one too.", "Energies are from the Fermi level, and states are counted down to −12 eV, or −17 for Y 4d and Sc 3d. A shell may have gaps between its marks, so its centre is a mean and needn't be a level. Weight in a distant band can pull a mark far out, and the centre too.", "Densities of states are of both spins, and are converged to about 5%, except beside narrow peaks and in dips. Those at the Fermi level are averaged over about 0.1 eV, so beside a steep edge they take in its tail.", "The rest of the states lies in shells that aren't named, such as most elements' outer s, or in no orbital, as between the atoms. Most metals' empty p shells aren't projected on, so their neighbours' counts and shares take in part of that weight.", "The d shells of Y and Sc are wide enough to take in part of the neighbours' states, so their weight in the filled states and at the Fermi level can be too high."], "caution": "The crystal's structure or ground state is in some doubt; see the notes after the results.", "values": {"filled_shells": {"Y 4d": {"electrons_per_atom": 2.0, "centre_eV": -1.96, "lower_mark_eV": -3.4, "upper_mark_eV": -0.2}, "Sc 3d": {"electrons_per_atom": 1.8, "centre_eV": -1.95, "lower_mark_eV": -3.3, "upper_mark_eV": -0.2}, "Rh 4d": {"electrons_per_atom": 8.4, "centre_eV": -2.73, "lower_mark_eV": -3.3, "upper_mark_eV": -2.1}}, "states_at_the_fermi_level_per_eV_per_atom": 0.74, "mean_states_per_eV_per_atom_in_ranges_from_the_fermi_level": {"−1.5 to 0 eV": 0.58, "−0.3 to 0 eV": 0.79, "0 to 0.3 eV": 0.86, "0 to 1.5 eV": 1.1}, "shares_at_the_fermi_level_percent": {"Y 4d": 36, "Sc 3d": 36, "Rh 4d": 7, "the rest": 21}, "states_at_the_fermi_level_per_eV_per_atom_of_its_element": {"Y 4d": 0.8, "Sc 3d": 0.79, "Rh 4d": 0.16}}, "structure": {"cell": {"a": 7.108, "b": 4.183, "c": 8.933}, "sites": [["Y", "4c", 0.0095, 0.25, 0.1745], ["Sc", "4c", 0.1407, 0.25, 0.5648], ["Rh", "4c", 0.2617, 0.25, 0.9025]], "relaxed_in": "r²SCAN", "starting_structure": "a guess, made by putting other elements into another crystal's structure, and relaxing or resizing it with learned potentials"}, "ground_state": {"method": "r²SCAN", "program": "our DFT code", "energy_above_hull_meV_per_atom": 0, "magnetic_order": "none"}, "notes_on_the_results": {"notes": ["Within 1.5 eV of the Fermi level the density of states, per eV and atom and averaged over about 0.1 eV, is highest (1.56) at +1.15 eV. Within 1.5 eV of the Fermi level it is lowest (0.44) at −0.60 eV.", "The remaining notes are on the crystal's structure and ground state.", "Learned potentials relaxed some other structures of this formula and put them higher, and DFT didn't calculate them, so one may still be lower."]}, "run_times": {"this_property": ["Our DFT code, r²SCAN single point with density of states (12 atoms, 180 k-points, 1,280-point k-mesh for the density of states): 35 s on 16 vCPUs (AMD EPYC)."]}}